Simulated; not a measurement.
{"material": "R-3m KPrS₂(10-14) on F-43m InP(110)", "family": "junctions of semiconductors and insulators", "design": {"substrate": "InP", "film": "KPrS2", "fit": 1}, "method": "One abrupt interface between two stoichiometric slabs in vacuum, at 0 K, with the film strained to the substrate. Indices are on the axes of each space group's standard setting. Each crystal was relaxed beforehand in r²SCAN+rVV10 in VASP. The learned potential PET-MAD ranked its faces and endings, and with D3 chose the arrangement, and but for magnetic metals and some other magnets set the film's thinning and inner displacements and each slab's far face, which DFT holds as they are. r²SCAN+rVV10 in our DFT code (PAW, 480 eV, dipole correction) relaxed up to 6 Å on each side of the interface, and the same atoms of each slab alone, for up to three pairs of endings. The values are those of the pair with the highest work of separation less the cost of its two cuts, which is the potential's less what the bare slabs gain in DFT. Band edges are those of the unstrained bulk crystals in HSE06, plus any spin–orbit shift from r²SCAN in VASP, lined up by the atoms' potentials in each slab's middle, and followed to the interface along any field there.", "check_against_measurements": {"summary": "The valence offsets were compared with published measurements on 103 pairs, whatever face was measured, and the conduction offsets on 40, many of them derived from measured gaps. They were 0.91 and 0.93 eV off (root mean square). Half of the valence offsets were within 0.38 eV, but 19 missed by over 1 eV, and the worst by 3.9 eV. Sorted afterwards, those with a face that is said to be made neutral by a partly filled plane, or with a warning of a field, did no better than predicting no change, and those with a gap of over 6 eV were about 1.2 eV off. The work and the dipole are unchecked. About a fifth of the library was added after this comparison: most of its magnets, ordered alloys and semimetals, every crystal of over 24 atoms, and those with Pr, Nd or a noble gas.", "properties": {"valence offset": {"bar": "missed, with a mean error in a change of 0.92 eV, against a bar of 0.35 and 1.76 for predicting no change", "least_change_taken_as_resolved": "0.95 eV"}, "conduction offset": {"bar": "missed, with a mean error in a change of 0.70 eV, against a bar of 0.35 and 1.42 for predicting no change", "least_change_taken_as_resolved": "0.95 eV"}}}, "known_limit": "Our DFT code often warns that a k-mesh, which is shifted off Γ, lacks the crystal's symmetry. For 107 bulk crystals with that warning, the HSE06 gaps were within 0.1 eV of VASP's. Its effect on the slabs is untested.", "warnings": ["The 4f electrons of Pr are held in the core, as for a trivalent atom, by pslibrary's PAW files with an added f projector that was set by agreement with VASP.", "In real KPrS₂, 4f levels can lie inside this gap, which may then be narrower, and neither code has them.", "Nothing tests how far the two crystals would react in time, or whether this interface could be grown. Other faces, endings or oxygen contents can give very different values."], "substrate": {"formula": "InP", "space_group": "F-43m", "lattice_lengths_A": [5.886, 5.886, 5.886], "face": "(110)", "cells_in_the_ending": 1, "outer_planes_before_relaxing": "InP, InP at 2.1 Å", "on_the_relaxed_bare_face": "each element's outermost atom lies at a depth of 0.0 Å for P and 0.7 Å for In", "hse06_gap_eV": 1.38, "r2scan_rvv10_gap_without_spin_orbit_coupling_eV": 1.06, "spin_orbit_coupling_included": true, "bare_ionisation_energy_eV": 5.62, "bare_electron_affinity_eV": 4.24}, "film": {"formula": "KPrS2", "space_group": "R-3m", "lattice_lengths_A": [4.207, 4.207, 21.896], "face": "(10-14)", "cells_in_the_ending": 1, "outer_planes_before_relaxing": "KPrS, S at 0.3 Å", "on_the_relaxed_bare_face": "each element's outermost atom lies at a depth of 0.0 Å for S, 0.0 Å for K and 0.3 Å for Pr", "note": "The lattice lengths are the unstrained crystal's, and the bare levels the strained film's.", "hse06_gap_eV": 3.08, "r2scan_rvv10_gap_without_spin_orbit_coupling_eV": 2.54, "spin_orbit_coupling_included": true, "bare_ionisation_energy_eV": 5.4, "bare_electron_affinity_eV": 2.33}, "fit": "2 cells of KPrS₂(10-14) on 3 of InP(110), with [1-210] along [1-10], in 73.5 Å² and 114 atoms; the film is strained by +0.7% and −1.1% in the plane and +0.3% along its normal", "values": {"valence_offset_eV": -1.11, "conduction_offset_eV": 0.58, "work_of_separation_J_per_m2": 0.6, "shortest_distance_across_A": 2.65, "interface_dipole_eV": -1.33, "alignment": "straddling (type I), with the lower conduction edge in InP and the higher valence edge in InP"}, "standard_errors": {}, "definitions": {"valence_offset_eV": "The film's valence edge less the substrate's.", "conduction_offset_eV": "The film's conduction edge less the substrate's.", "work_of_separation_J_per_m2": "The energy to part the interface into two relaxed slabs, with the film still strained.", "shortest_distance_across_A": "The shortest distance between an atom of the substrate and one of the film.", "interface_dipole_eV": "How far joining raises the film's levels against the substrate's, from where a common vacuum level puts them."}, "search": ["the learned potential PET-MAD, with D3's dispersion, relaxed 32 placings, and has a work of separation of 0.58 J/m² for this one", "InP ends, before relaxing and in one cell of its face, in InP, InP at 2.1 Å", "KPrS₂ ends, before relaxing and in one cell of its face, in KPrS, S at 0.3 Å", "the potential has no spin, and was given La in place of Pr"], "other_endings": [], "bonding": "shortest distance across 2.65 Å (S–In, the film's atom first); contacts within 1.17 times their covalent radii and 0.7 Å of both atoms' shortest: S–In 2.7 per nm² at 2.65–2.81 Å, Pr–P 2.7 per nm² at 2.89–3.19 Å, K–P 1.4 per nm² at 2.98 Å", "structure": {"cell_A": [[4.162, 0.0, 0.0], [0.0, 17.658, 0.0], [0.0, 0.0, 53.76]], "symbols": "In P In P In P In P In P In P In P In P In P In P In P In P In P In P In P In P In P In P In P In P In P In P In P In P In P In P In P In P In P In P In P In P In P S K Pr S S K Pr S S K Pr S S K Pr S S K Pr S S K Pr S S K Pr S S K Pr S S K Pr S S K Pr S S K Pr S S K Pr S", "substrate_atoms": 66, "positions_from_the_learned_potential_A": [[4.16, 17.24, 7.91], [2.08, 4.23, 7.25], [2.08, 2.93, 9.47], [0.0, 1.47, 9.57], [0.0, 17.64, 11.66], [2.08, 4.38, 11.6], [2.08, 2.94, 13.71], [0.0, 1.47, 13.71], [0.0, 0.0, 15.79], [2.08, 4.41, 15.79], [2.08, 2.94, 17.87], [0.0, 1.47, 17.87], [0.0, 0.0, 19.95], [2.08, 4.41, 19.95], [2.08, 2.94, 22.03], [0.0, 1.47, 22.03], [0.0, 17.64, 24.07], [2.08, 4.41, 24.1], [2.08, 2.98, 26.2], [0.0, 1.48, 26.17], [4.16, 17.24, 27.79], [2.08, 4.4, 28.26], [4.16, 5.47, 7.91], [2.08, 10.12, 7.25], [2.08, 8.82, 9.47], [0.0, 7.35, 9.57], [0.0, 5.87, 11.66], [2.08, 10.27, 11.6], [2.08, 8.83, 13.71], [0.0, 7.36, 13.71], [0.0, 5.89, 15.79], [2.08, 10.3, 15.79], [2.08, 8.83, 17.87], [0.0, 7.36, 17.87], [0.0, 5.89, 19.95], [2.08, 10.3, 19.95], [2.08, 8.83, 22.03], [0.0, 7.36, 22.03], [4.16, 5.9, 24.12], [2.08, 10.33, 24.06], [2.08, 8.89, 26.15], [0.0, 7.42, 26.16], [4.16, 5.88, 28.15], [2.07, 10.13, 28.31], [4.16, 11.35, 7.91], [2.08, 16.01, 7.25], [2.08, 14.7, 9.47], [0.0, 13.24, 9.57], [0.0, 11.75, 11.66], [2.08, 16.15, 11.6], [2.08, 14.72, 13.71], [0.0, 13.24, 13.71], [0.0, 11.77, 15.79], [2.08, 16.19, 15.79], [2.08, 14.72, 17.87], [0.0, 13.24, 17.87], [0.0, 11.77, 19.95], [2.08, 16.19, 19.95], [2.08, 14.72, 22.03], [0.0, 13.24, 22.03], [4.16, 11.79, 24.14], [2.08, 16.16, 24.13], [2.08, 14.63, 26.18], [4.16, 13.19, 26.31], [4.15, 11.49, 28.29], [2.08, 16.01, 28.38], [2.08, 1.55, 46.51], [0.0, 7.94, 46.44], [4.16, 3.41, 46.27], [2.08, 5.44, 46.23], [4.16, 3.58, 43.46], [2.08, 1.16, 43.34], [2.08, 5.61, 43.36], [4.16, 7.59, 43.19], [2.08, 5.66, 40.44], [0.0, 3.26, 40.27], [0.0, 7.68, 40.27], [2.08, 0.86, 40.11], [4.16, 7.7, 37.4], [2.08, 5.3, 37.23], [2.08, 0.88, 37.23], [0.0, 2.89, 37.07], [2.08, 0.97, 34.37], [0.0, 7.35, 34.14], [0.0, 2.95, 34.2], [2.08, 4.98, 34.03], [0.0, 2.97, 31.38], [2.08, 0.66, 31.1], [2.08, 4.9, 31.12], [0.0, 6.87, 30.61], [2.08, 10.38, 46.51], [0.0, 16.77, 46.44], [4.16, 12.24, 46.27], [2.08, 14.27, 46.23], [4.16, 12.41, 43.46], [2.08, 9.99, 43.34], [2.08, 14.44, 43.36], [4.16, 16.42, 43.19], [2.08, 14.49, 40.44], [0.0, 12.09, 40.27], [0.0, 16.51, 40.27], [2.08, 9.69, 40.11], [4.16, 16.53, 37.4], [2.08, 14.12, 37.23], [2.08, 9.71, 37.23], [0.0, 11.72, 37.07], [2.08, 9.81, 34.28], [0.0, 16.22, 34.29], [4.16, 11.81, 34.07], [2.08, 13.76, 33.99], [4.16, 12.09, 31.01], [2.11, 9.3, 31.18], [2.08, 14.2, 31.07], [4.16, 15.99, 31.31]], "relaxed_positions_A": [[4.16, 17.24, 7.91], [2.08, 4.23, 7.25], [2.08, 2.93, 9.47], [0.0, 1.47, 9.57], [0.0, 17.64, 11.66], [2.08, 4.38, 11.6], [2.08, 2.94, 13.71], [0.0, 1.47, 13.71], [0.0, 0.0, 15.79], [2.08, 4.41, 15.79], [2.08, 2.94, 17.87], [0.0, 1.47, 17.87], [0.0, 0.0, 19.95], [2.08, 4.41, 19.95], [2.08, 2.94, 22.03], [0.0, 1.47, 22.03], [-0.0, 17.64, 24.09], [2.08, 4.39, 24.12], [2.08, 2.95, 26.23], [-0.0, 1.45, 26.21], [4.16, 17.16, 27.8], [2.08, 4.38, 28.29], [4.16, 5.47, 7.91], [2.08, 10.12, 7.25], [2.08, 8.82, 9.47], [0.0, 7.35, 9.57], [0.0, 5.87, 11.66], [2.08, 10.27, 11.6], [2.08, 8.83, 13.71], [0.0, 7.36, 13.71], [0.0, 5.89, 15.79], [2.08, 10.3, 15.79], [2.08, 8.83, 17.87], [0.0, 7.36, 17.87], [0.0, 5.89, 19.95], [2.08, 10.3, 19.95], [2.08, 8.83, 22.03], [0.0, 7.36, 22.03], [4.16, 5.88, 24.13], [2.08, 10.32, 24.07], [2.08, 8.87, 26.16], [-0.0, 7.41, 26.17], [4.16, 5.86, 28.18], [2.08, 10.12, 28.32], [4.16, 11.35, 7.91], [2.08, 16.01, 7.25], [2.08, 14.7, 9.47], [0.0, 13.24, 9.57], [0.0, 11.75, 11.66], [2.08, 16.15, 11.6], [2.08, 14.72, 13.71], [0.0, 13.24, 13.71], [0.0, 11.77, 15.79], [2.08, 16.19, 15.79], [2.08, 14.72, 17.87], [0.0, 13.24, 17.87], [0.0, 11.77, 19.95], [2.08, 16.19, 19.95], [2.08, 14.72, 22.03], [0.0, 13.24, 22.03], [4.16, 11.78, 24.13], [2.08, 16.16, 24.13], [2.08, 14.62, 26.17], [4.16, 13.17, 26.29], [4.16, 11.48, 28.27], [2.08, 15.92, 28.4], [2.08, 1.67, 46.47], [0.0, 8.06, 46.39], [4.16, 3.53, 46.22], [2.08, 5.57, 46.18], [4.16, 3.71, 43.41], [2.08, 1.29, 43.29], [2.08, 5.73, 43.31], [4.16, 7.71, 43.14], [2.08, 5.79, 40.39], [-0.0, 3.39, 40.22], [-0.0, 7.8, 40.22], [2.08, 0.99, 40.06], [4.16, 7.82, 37.35], [2.08, 5.42, 37.18], [2.08, 1.01, 37.18], [0.0, 3.02, 37.02], [2.08, 1.05, 34.34], [0.0, 7.4, 34.13], [0.0, 3.01, 34.17], [2.08, 5.02, 34.0], [0.0, 3.0, 31.37], [2.08, 0.7, 31.1], [2.08, 4.9, 31.14], [0.0, 6.86, 30.63], [2.08, 10.5, 46.47], [0.0, 16.89, 46.39], [4.16, 12.36, 46.22], [2.08, 14.39, 46.18], [4.16, 12.53, 43.41], [2.08, 10.12, 43.29], [2.08, 14.56, 43.31], [4.16, 16.54, 43.14], [2.08, 14.62, 40.39], [-0.0, 12.22, 40.22], [-0.0, 16.63, 40.22], [2.08, 9.81, 40.06], [4.16, 16.65, 37.35], [2.08, 14.25, 37.18], [2.08, 9.84, 37.18], [0.0, 11.85, 37.02], [2.08, 9.88, 34.27], [0.0, 16.28, 34.27], [4.16, 11.88, 34.07], [2.08, 13.81, 33.97], [4.16, 12.13, 31.0], [2.09, 9.31, 31.18], [2.08, 14.23, 31.1], [4.16, 16.03, 31.3]], "largest_force_eV_per_A": 0.02}, "run_times": ["structure search with the learned potential PET-MAD and D3 (114 atoms): 176 s on 16 vCPUs (AMD EPYC).", "r²SCAN+rVV10 potentials and edges of a bulk crystal in our DFT code, 2 runs (2 to 4 atoms): 5 to 13 s each on 16 vCPUs (AMD EPYC, Intel Xeon).", "HSE06 band edges of a bulk crystal in our DFT code (2 atoms): 19 s on 16 vCPUs (Intel Xeon).", "HSE06 band edges of a bulk crystal in our DFT code (4 atoms): 12 s on 16 vCPUs (AMD EPYC).", "r²SCAN+rVV10 relaxation of a slab in our DFT code, 3 runs (48 to 114 atoms): 94 to 376 s each on 16 vCPUs (AMD EPYC).", "r²SCAN+rVV10 single point of a slab in our DFT code, 3 runs (48 to 114 atoms): 36 to 280 s each on 16 vCPUs (AMD EPYC)."]}